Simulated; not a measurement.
{"property": "local vibrational modes of a defect", "host": "rutile SnO₂", "formula": "SnO2", "defect": "N on a site of O paired with N on a site of O", "symbol": "N_O–N_O", "charge": "+2", "space_group_of_the_host": "P4_2/mnm", "series": ["Local modes of N on a site of O paired with another defect, in rutile SnO₂", "Local modes of N_O–N_O in rutile SnO₂, by charge", "Local modes of N_O–N_O(+2) across hosts"], "method": "Every value is calculated by DFT, and not measured, in the plane-wave PAW program VASP 6.6.1, and is in the meta-GGA r²SCAN unless it's under another method's name. The cell has 72 sites, on the lattice of r²SCAN in our DFT code, with one mean-value k-point, a cutoff of 500 eV and the PAW files N_GW_new, O_GW_new and Sn_d. Its charge has a uniform background, and its forces no correction for that. Each run began with a rough one in PBEsol, from neutral atoms, whose mismatch in charge can set off a BRMIX warning there. The form and spin that it starts from were the lowest at this charge in HSE06, in a search of many sites, shapes and spins in our DFT code, on an earlier build, in which this charge is stable for some Fermi levels. That leaves out states whose carrier spreads into the host's bands. Such a search misses a lower form in about 4% of cases. r²SCAN relaxed that start, and moved each light atom (N#2 and N#1) by ±0.02 Å along three axes. The other force constants began as the perfect supercell's in r²SCAN, with guessed springs for new bonds. Those that a local mode needs were then calculated, by further moves along it, until at least 95% of it lay along calculated moves. That analysis is by our own code. To compare methods, the screened hybrid HSE06 and the GGAs PBEsol and RPBE were each set to relax the defect in that cell, and to move it there along the highest of those modes, up to three (only the highest of a degenerate set), allowing for a small change in their shape. All keep that one lattice. Each method's own would change its values. There is no dispersion term, spin–orbit coupling, temperature or zero-point expansion of the lattice.", "lab_check": "For modes of heavier atoms, r²SCAN passed a check against 45 measured lines in semiconductors, with none in an oxide. It found no mode for one. Its harmonic values of the rest were 2.0% off on average and 9% at worst, and its changes between defects in one host were 8% off, with the right sign in 269 of the 270 that were over 3%. HSE06 was about 2% off, and PBEsol and RPBE 3 to 4% too low. Over both H and heavier atoms, 45 isotope shifts were 4.6% off. Most of the measured lines were read in abstracts, reviews and tables, and no mode in a gap of the host's bands was among them.", "known_error": "In 95 defects in oxides, nitrides and other crystals with wide gaps, a cell of about twice this size changed local modes by 0.5% on average and 2.6% at most, but for one that relaxed otherwise. A 2×2×2 k-mesh changed those of about 120 defects by 0.2% on average and 3% at most. Harder PAW files at 950 eV changed 115 defects' modes by 0.5% on average and 7% at most. Moving every atom changed three defects' by at most 0.2%. A mode near a band's edge can count as local in one cell and not in another, and one can be missed if it's weakly localised, above all in a gap, or if it lies mostly on a displaced neighbour. Under 1,000 cm⁻¹ HSE06's values, which come from its forces, are now and then rough. ", "definitions": "A local mode here lies outside the perfect crystal's phonon bands (over 1% above their top, or in a gap and 2.5% clear of them), and has at least 30% of its kinetic energy on the light atoms and their neighbours. The defect's other atoms may have modes of their own, which are given apart, and only where they were calculated and lie over 2% above the bands. The point group is that of the atoms within about 3 Å of the defect, to 0.05 Å. Modes that it makes degenerate are given as one, at their mean, since the cell's shape and its k-points can split them, and can lower the point group too. Wavenumbers are harmonic unless they're called anharmonic, and are for each element's commonest isotope. Whether a mode shows in infrared absorption or Raman scattering isn't calculated. A light atom's force constants and own wavenumbers are with every other atom held, along its three principal axes, and aren't lines of a spectrum. Its quartiles are those of the wavenumbers among which its kinetic energy along that axis is shared once all atoms move. Inside the host's bands these are rough, since they rest mostly on the perfect crystal's force constants, and are no sharp lines. A small v is a vacancy.", "notes": ["The perfect host's force constants were calculated with the PAW file Sn_d_GW in place of Sn_d."], "structure_in_r²SCAN": {"shape": "One N lies 0.53 Å from a 3-fold site of O, with 1 N at 1.29 Å, 3 Sn at 2.24 to 2.41 Å and 4 O at 2.69 to 2.82 Å. One N lies between the sites, with 1 N at 1.29 Å, 2 Sn at 2.12 to 2.34 Å and 3 O at 2.58 to 2.70 Å. A 3-fold site of O is empty, 2.53 Å from the N and 1.26 Å from the N. Those two atoms are 1.29 Å apart.", "point_group": "C1", "atoms_Å": {"N#1": "0.000 0.000 0.000", "N#2": "1.010 -0.219 -0.766", "Sn#3": "0.537 1.633 -1.694", "Sn#4": "0.608 1.341 1.682", "Sn#5": "-1.892 -1.214 0.044", "Sn#6": "2.940 -1.154 0.158"}, "largest_force_left_eV/Å": 0.008}, "electrons_in_r²SCAN": {"net_spin_μB": 2, "moments_in_the_atoms'_spheres_μB": {"N#1": 0.53, "N#2": 0.66, "Sn#4": 0.05}, "least_gap_within_one_spin_at_the_k_point_eV": 1.99, "energies_of_other_net_spins_above_it_unrelaxed_eV": {"0 μB, with every electron paired (opposed spins weren't tried, and may lie lower)": 0.87, "4 μB": 2.94}}, "top_of_the_host's_phonon_bands_in_r²SCAN": "774 cm⁻¹, from the force constants of a perfect cell of 120 sites. Those lack the long-range field of the longest longitudinal optical waves, which may lie higher, or in a gap. Without that field a gap among the optical bands can also close, and a mode in it then isn't listed.", "local_modes": [{"r²SCAN_wavenumber_cm⁻¹": 1324, "degeneracy": 1, "lies": "71% above the host's phonon bands", "motion": "It mainly stretches N#2–N#1.", "shares_of_its_kinetic_energy": {"N#1": 0.51, "N#2": 0.49}, "moves_for_a_longest_of_1": {"N#1": "-0.79 0.11 0.61", "N#2": "0.77 -0.17 -0.59"}, "changes_of_bonds_with_those_moves": {"N#1–N#2": 1.98, "N#2–Sn#6": -0.47, "N#1–Sn#4": -0.31, "N#1–Sn#5": -0.61, "N#1–Sn#3": 0.53}, "direction_of_N#1's_move": "53° from the c axis", "isotopes_in_r²SCAN": [{"change": "¹⁵N in place of ¹⁴N at N#2 and N#1", "wavenumber_cm⁻¹": 1280, "shift_cm⁻¹": -44.7}], "by_method_cm⁻¹": {"r²SCAN": 1324, "HSE06": 1397, "PBEsol": 1343, "RPBE": 1320}, "methods'_range_as_%_of_their_mean": 5.7}], "light_atoms_in_r²SCAN": [{"atom": "N#2", "neighbours_Å": {"N#1": 1.286, "Sn#3": 2.124, "Sn#6": 2.336}, "principal_axes": [{"axis": "-0.77 0.18 0.61", "force_constant_eV/Å²": 45.8, "own_wavenumber_cm⁻¹": 944, "quartiles_cm⁻¹": [210, 550, 1320]}, {"axis": "0.22 -0.83 0.52", "force_constant_eV/Å²": 14.3, "own_wavenumber_cm⁻¹": 527, "quartiles_cm⁻¹": [490, 540, 580]}, {"axis": "0.60 0.53 0.60", "force_constant_eV/Å²": 7.31, "own_wavenumber_cm⁻¹": 377, "quartiles_cm⁻¹": [340, 360, 370]}]}, {"atom": "N#1", "neighbours_Å": {"N#2": 1.286, "Sn#4": 2.235, "Sn#5": 2.248, "Sn#3": 2.413}, "principal_axes": [{"axis": "-0.80 0.09 0.59", "force_constant_eV/Å²": 47.3, "own_wavenumber_cm⁻¹": 958, "quartiles_cm⁻¹": [210, 1320, 1320]}, {"axis": "0.47 0.70 0.53", "force_constant_eV/Å²": 14.0, "own_wavenumber_cm⁻¹": 521, "quartiles_cm⁻¹": [490, 530, 550]}, {"axis": "0.36 -0.70 0.61", "force_constant_eV/Å²": 4.67, "own_wavenumber_cm⁻¹": 301, "quartiles_cm⁻¹": [260, 290, 320]}]}], "bonds_by_method_Å": {"N#1–N#2": {"r²SCAN": 1.286, "HSE06": 1.276, "PBEsol": 1.277, "RPBE": 1.287}}, "host_crystal": {"primitive_cell_Å": ["0.0000 0.0000 3.2007", "4.7596 0.0000 0.0000", "0.0000 4.7596 0.0000"], "supercell_matrices": {"72 sites": [[-3, 0, 0], [1, -2, 0], [0, 1, 2]]}}, "run_times": ["r²SCAN relaxation, force constants and local modes, in VASP, in the small cell (72 atoms): 2,828 s on 16 vCPUs (AMD EPYC).", "HSE06 relaxation and displacements, in VASP, in the small cell (72 atoms): 4,241 s on 32 vCPUs (AMD EPYC).", "PBEsol relaxation and displacements, in VASP, in the small cell (72 atoms): 672 s on 16 vCPUs (Intel Xeon).", "RPBE relaxation and displacements, in VASP, in the small cell (72 atoms): 1,062 s on 16 vCPUs (Intel Xeon).", "r²SCAN single point at another spin, in VASP, in the small cell, 2 runs (72 atoms): 115 to 227 s each on 16 vCPUs (AMD EPYC)."]}